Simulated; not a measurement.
{"formula": "Sr6TiIr2O12", "space_group": "C2/m", "property": "a calculation that gave no result", "of": {"calculation": "the electrons' response", "settings": {"functional": "hse06"}}, "method": {"name": "the electrons' response in HSE06, for the crystal as relaxed in r²SCAN", "program": "dft"}, "notes": ["The remaining notes are on the crystal's structure and ground state.", "Without a U, r²SCAN can turn an insulating oxide or halide with moments into a metal.", "The magnetic orders were compared without spin–orbit coupling, which is strong on Ir, and can change which is lowest.", "r²SCAN can give a metal moments that are too large, or that the real one lacks, and can choose the wrong order."], "caution": "The crystal's structure or ground state is in some doubt; see the notes after the results.", "structure": {"cell": {"a": 16.535, "b": 5.509, "c": 6.907, "beta": 113.51}, "sites": [["Sr", "4i", 0.1177, 0, 0.7069], ["Sr", "4i", 0.2154, 0, 0.2917], ["Sr", "4i", 0.4514, 0, 0.7074], ["Ti", "2a", 0, 0, 0], ["Ir", "4i", 0.3341, 0, 0.9997], ["O", "4e", 0.25, 0.25, 0], ["O", "4i", 0.0527, 0, 0.3171], ["O", "4i", 0.2806, 0, 0.6743], ["O", "4i", 0.3891, 0, 0.3246], ["O", "8j", 0.0822, 0.248, 0.0003]], "relaxed_in": "r²SCAN", "starting_structure": "a guess, made by putting other elements into another crystal's structure, and relaxing or resizing it with learned potentials"}, "ground_state": {"method": "r²SCAN", "program": "dft", "energy_above_hull_meV_per_atom": 0, "magnetic_order": "ferromagnetic"}, "notes_on_the_results": {"notes": ["It was stopped before it finished.", "The remaining notes are on the crystal's structure and ground state.", "A distortion to a lower symmetry strains the crystal by up to 0.8% and shifts atoms by up to 0.03 Å, which is averaged out in the structure that is given.", "The ground state's Fermi level lies about 0.5 eV below a gap of about 0.7 eV, with 2 holes between them for every 21 atoms.", "Spin–orbit coupling takes the ground state's largest spin moment from 0.44 to 0.26 μB."]}, "run_times": {"this_calculation": ["HSE06 single point (21 atoms, 36 k-points, spin-polarised): 96 s on 16 vCPUs (AMD EPYC).", "HSE06 DFPT permittivity and Born charges with their ground state, unfinished (21 atoms, 36 k-points, spin-polarised): 10 h on 32 vCPUs (AMD EPYC).", "Together these used 320 vCPU-hours."]}}